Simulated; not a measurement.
{"series": "Wet etching by HO₂⁻, as an oxidant, with 3 further water molecules: Ge–GeH₃, with F or GeH₃ on the centre", "what_changes": "the number of GeH₃ groups on the centre", "about": "These values are gathered from the members' own records, and the series may have further members that aren't given here. A pair of members is compared in the methods that have both. The methods disagree on it if two put it in opposite orders, each by more than any stated margin, and it's otherwise too close to tell if one is within that margin. Signs are counted likewise. A percentage is null where the mean size is within the margin. Agreement between methods doesn't show that they're right.", "quantities": [{"quantity": "the free-energy barrier at 25 °C, in kJ/mol, as the largest rise from the separate reactants, their complex or an intermediate", "methods_and_checks": ["Each cluster is a free molecule, whose name gives the bond that breaks after a dash, or as atoms 1 and 2 of its SMILES, and one step's rate isn't a film's etch rate. The functionals' values are def2-TZVPD single points by PySCF 2.15.1, in SMD water unless another continuum is named, on B3LYP-D4's structures, which a learned potential proposed, and with B3LYP-D4's vibrations. Any CCSD(T) is Psi4 1.11's DLPNO, with MP2's correction to the basis limit and ωB97M-V's solvation. The separate reactants are the cluster alone, and the etchant with its waters, each at 1 mol/L but for water, which is pure. Every method's barrier is along the path whose top is the lowest found by ωB97M-V, though it may start from a minimum beside that path, and every method's highest free energy is on that same path, which needn't be the lowest by the other methods. These calculations missed their check against measurements. ωB97M-V's barriers are 13 kJ/mol (17%) off on average for molecules in water, and order 49 of 53 clearly different pairs rightly, but its differences are about as far off as the measured ones are large. Against films' etch rates it's 27 kJ/mol (30%) off for Si, Ge and their compounds, and 44 (54%) too low for metals' oxides. It orders only 24 of 35 clear pairs of films rightly, and wrongly makes nitride faster than silica in dilute HF, and Ge slower than Si in H₂O₂.", "In our oxidations by peroxides, ωB97M-V is on average 14 kJ/mol (about 12% of the barrier) above CCSD(T) at 100 highest saddles whose O–O is over 1.7 Å, by up to 49, but on average level with it at 292 shorter ones. So a barrier with a long O–O is probably too high, and its choice between two mechanisms with unlike O–O lengths is unreliable.", "The products' complex is the lowest oxidised form that was found, which may lie further steps beyond the last saddle."], "members": [{"member": "GeF₃–GeH₃", "note": "Oxidation in several steps. Its record lists a doubt.", "ωB97M-V": 91.4, "PBE0-D3(BJ)": 85.1, "r²SCAN-D4": 80.9, "LC-ωPBE-D3(BJ)": 124.5, "ωB97M-V in C-PCM": 87.1}, {"member": "Ge(GeH₃)F₂–GeH₃", "note": "Oxidation in several steps.", "ωB97M-V": 87.3, "PBE0-D3(BJ)": 66.3, "r²SCAN-D4": 49.0, "LC-ωPBE-D3(BJ)": 109.9, "ωB97M-V in C-PCM": 97.2}, {"member": "Ge(GeH₃)₂F–GeH₃", "note": "Oxidation in several steps.", "ωB97M-V": 89.6, "PBE0-D3(BJ)": 77.2, "r²SCAN-D4": 40.1, "LC-ωPBE-D3(BJ)": 119.1, "ωB97M-V in C-PCM": 84.5}, {"member": "Ge(GeH₃)₃–GeH₃", "note": "Oxidation in several steps.", "ωB97M-V": 126.0, "PBE0-D3(BJ)": 120.3, "r²SCAN-D4": 91.3, "LC-ωPBE-D3(BJ)": 163.4, "ωB97M-V in C-PCM": 114.5}], "agreement": {"margin": 4.0, "all methods": {"on_each_member's_sign": {"agree": 4, "disagree": 0}, "on_each_pair's_order": {"agree": 3, "disagree": 2, "too_close_to_tell": 1}}, "PBE0-D3(BJ) against ωB97M-V": {"on_each_member's_sign": {"agree": 4, "disagree": 0}, "on_each_pair's_order": {"agree": 4, "disagree": 0, "too_close_to_tell": 2}, "mean_difference": -11.4, "mean_absolute_difference_as_percent_of_the_mean_size": 11.5, "mean_absolute_difference_in_changes_between_members_as_percent_of_their_mean_size": 44.1}, "r²SCAN-D4 against ωB97M-V": {"on_each_member's_sign": {"agree": 4, "disagree": 0}, "on_each_pair's_order": {"agree": 4, "disagree": 0, "too_close_to_tell": 2}, "mean_difference": -33.2, "mean_absolute_difference_as_percent_of_the_mean_size": 33.7, "mean_absolute_difference_in_changes_between_members_as_percent_of_their_mean_size": 102.3}, "LC-ωPBE-D3(BJ) against ωB97M-V": {"on_each_member's_sign": {"agree": 4, "disagree": 0}, "on_each_pair's_order": {"agree": 4, "disagree": 0, "too_close_to_tell": 2}, "mean_difference": 30.7, "mean_absolute_difference_as_percent_of_the_mean_size": 31.1, "mean_absolute_difference_in_changes_between_members_as_percent_of_their_mean_size": 40.7}, "ωB97M-V in C-PCM against ωB97M-V": {"on_each_member's_sign": {"agree": 4, "disagree": 0}, "on_each_pair's_order": {"agree": 3, "disagree": 1, "too_close_to_tell": 2}, "mean_difference": -2.75, "mean_absolute_difference_as_percent_of_the_mean_size": 7.8, "mean_absolute_difference_in_changes_between_members_as_percent_of_their_mean_size": 55.1}}}, {"quantity": "the path's highest free energy above the separate reactants at 25 °C, in kJ/mol", "methods_and_checks": ["Each cluster is a free molecule, whose name gives the bond that breaks after a dash, or as atoms 1 and 2 of its SMILES, and one step's rate isn't a film's etch rate. The functionals' values are def2-TZVPD single points by PySCF 2.15.1, in SMD water unless another continuum is named, on B3LYP-D4's structures, which a learned potential proposed, and with B3LYP-D4's vibrations. Any CCSD(T) is Psi4 1.11's DLPNO, with MP2's correction to the basis limit and ωB97M-V's solvation. The separate reactants are the cluster alone, and the etchant with its waters, each at 1 mol/L but for water, which is pure. Every method's barrier is along the path whose top is the lowest found by ωB97M-V, though it may start from a minimum beside that path, and every method's highest free energy is on that same path, which needn't be the lowest by the other methods. These calculations missed their check against measurements. ωB97M-V's barriers are 13 kJ/mol (17%) off on average for molecules in water, and order 49 of 53 clearly different pairs rightly, but its differences are about as far off as the measured ones are large. Against films' etch rates it's 27 kJ/mol (30%) off for Si, Ge and their compounds, and 44 (54%) too low for metals' oxides. It orders only 24 of 35 clear pairs of films rightly, and wrongly makes nitride faster than silica in dilute HF, and Ge slower than Si in H₂O₂.", "In our oxidations by peroxides, ωB97M-V is on average 14 kJ/mol (about 12% of the barrier) above CCSD(T) at 100 highest saddles whose O–O is over 1.7 Å, by up to 49, but on average level with it at 292 shorter ones. So a barrier with a long O–O is probably too high, and its choice between two mechanisms with unlike O–O lengths is unreliable.", "The products' complex is the lowest oxidised form that was found, which may lie further steps beyond the last saddle."], "members": [{"member": "GeF₃–GeH₃", "ωB97M-V": 37.3, "PBE0-D3(BJ)": 44.0, "r²SCAN-D4": 32.4, "LC-ωPBE-D3(BJ)": 82.9, "ωB97M-V in C-PCM": 31.1}, {"member": "Ge(GeH₃)F₂–GeH₃", "ωB97M-V": 70.2, "PBE0-D3(BJ)": 53.0, "r²SCAN-D4": 28.5, "LC-ωPBE-D3(BJ)": 96.6, "ωB97M-V in C-PCM": 58.1}, {"member": "Ge(GeH₃)₂F–GeH₃", "ωB97M-V": 89.6, "PBE0-D3(BJ)": 77.2, "r²SCAN-D4": 40.1, "LC-ωPBE-D3(BJ)": 119.1, "ωB97M-V in C-PCM": 78.5}, {"member": "Ge(GeH₃)₃–GeH₃", "ωB97M-V": 126.0, "PBE0-D3(BJ)": 120.3, "r²SCAN-D4": 91.3, "LC-ωPBE-D3(BJ)": 163.4, "ωB97M-V in C-PCM": 114.5}], "agreement": {"margin": 4.0, "all methods": {"on_each_member's_sign": {"agree": 4, "disagree": 0}, "on_each_pair's_order": {"agree": 5, "disagree": 0, "too_close_to_tell": 1}}, "PBE0-D3(BJ) against ωB97M-V": {"on_each_member's_sign": {"agree": 4, "disagree": 0}, "on_each_pair's_order": {"agree": 6, "disagree": 0}, "mean_difference": -7.15, "mean_absolute_difference_as_percent_of_the_mean_size": 13.0, "mean_absolute_difference_in_changes_between_members_as_percent_of_their_mean_size": 27.5}, "r²SCAN-D4 against ωB97M-V": {"on_each_member's_sign": {"agree": 4, "disagree": 0}, "on_each_pair's_order": {"agree": 5, "disagree": 0, "too_close_to_tell": 1}, "mean_difference": -32.7, "mean_absolute_difference_as_percent_of_the_mean_size": 40.5, "mean_absolute_difference_in_changes_between_members_as_percent_of_their_mean_size": 49.3}, "LC-ωPBE-D3(BJ) against ωB97M-V": {"on_each_member's_sign": {"agree": 4, "disagree": 0}, "on_each_pair's_order": {"agree": 6, "disagree": 0}, "mean_difference": 34.7, "mean_absolute_difference_as_percent_of_the_mean_size": 43.0, "mean_absolute_difference_in_changes_between_members_as_percent_of_their_mean_size": 22.9}, "ωB97M-V in C-PCM against ωB97M-V": {"on_each_member's_sign": {"agree": 4, "disagree": 0}, "on_each_pair's_order": {"agree": 6, "disagree": 0}, "mean_difference": -10.2, "mean_absolute_difference_as_percent_of_the_mean_size": 12.7, "mean_absolute_difference_in_changes_between_members_as_percent_of_their_mean_size": 6.3}}}]}